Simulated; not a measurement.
{"material": "Pbcn Mo₂C(010) on P-4m2 AlInAs₂(100) [zincblende (110)]", "family": "metals on semiconductors and insulators", "design": {"substrate": "AlInAs2", "film": "Mo2C", "fit": 1}, "method": "One abrupt interface between two stoichiometric slabs in vacuum, at 0 K, with the film strained to the substrate. Indices are on the axes of each space group's standard setting. Each crystal was relaxed beforehand in r²SCAN+rVV10 in VASP. The learned potential PET-MAD ranked its faces and endings, and with D3 chose the arrangement, and but for magnetic metals and some other magnets set the film's thinning and inner displacements and each slab's far face, which DFT holds as they are. r²SCAN+rVV10 in our DFT code (PAW, 480 eV, dipole correction) relaxed up to 6 Å on each side of the interface, and the same atoms of each slab alone, for up to three pairs of endings. The values are those of the pair whose joined cell has the lowest energy in that DFT, once their unlike far faces are allowed for. The joined cells have the same atoms, and what one far face costs more than another is taken from single points of the same method, on slabs as wide as one repeat of the ending, which have those far faces, as the potential relaxed them, under the same top. A pair whose interface has other shares of the elements can't be compared in that way. It is placed by its work of separation less the cost of its two cuts, which is the potential's with the bare slabs' gain in DFT taken off, against a pair that differs from it in nothing else, and where two do, against the one that puts it further forward. Band edges are those of the unstrained bulk crystals in HSE06, plus any spin–orbit shift, lined up by the atoms' potentials in each slab's middle, and followed to the interface along any field there. The spin–orbit shifts of AlInAs₂ are from r²SCAN in VASP.", "check_against_measurements": {"summary": "The barriers were compared with published measurements on 249 pairs, whatever face was measured and with a pair's two barriers related by its measured gap, and were 0.45 eV off for electrons and 0.53 for holes (root mean square), with the largest misses on wide gaps. Their differences between two substrates under one metal beat predicting none, though for electrons only narrowly without the gaps of over 5 eV, but those between two metals on one substrate didn't: they were 0.44 eV off against 0.38, though 70% of those measured at 0.2 eV or more had the right sign. The works were compared with those of 62 pairs, mostly from liquid drops on ceramics or glass and then raised by 28% (the median by which the solid metals' calculated surface energies exceed their liquids' measured surface tensions), and were 0.76 J/m² too high on average, most of all on nitrides, SiC and diamond, and their differences were worse than predicting none (1.04 against 0.54 J/m²). The dipole is unchecked. Where two metals' barriers were calculated to differ by 0.65 eV or more, the measured difference was typically a third of that, so a ranking of metals is the calculation's, and may not hold in real contacts. The 25 electron barriers that were calculated at 0.6 eV or less, with 1.5 eV or more for holes, were 0.5 eV too low on average. About a fifth of the library was added after this comparison: most of its magnets, ordered alloys and semimetals, every crystal of over 24 atoms, and those with Pr, Nd or a noble gas. Eleven electron barriers with those metals, seven of them Cr's, were then 0.77 eV off, or 0.43 without Cr on BN, which was 2.2 eV too low. Three more were stopped unfinished.", "properties": {"electron barrier": {"bar": "missed, with an error in a change of substrate of 0.63 eV, against a bar of 0.40 and 1.31 for predicting no change", "least_change_taken_as_resolved": "0.65 eV"}, "hole barrier": {"bar": "missed, with an error in a change of substrate of 0.80 eV, against a bar of 0.40 and 1.71 for predicting no change", "least_change_taken_as_resolved": "0.8 eV"}}, "failed": {"a barrier's change between two metals on one substrate": "an error of 0.44 eV, against a bar of 0.40 and 0.38 for predicting no change", "work of separation": "an error in a change of 1.04 J/m², against a bar of 0.45 and 0.54 for predicting no change"}}, "known_limit": "Against measurements of liquid metals on crystals with a gap, this method's works of separation did worse than predicting no change. They are those of ideal, clean faces, and can be many times the measured ones, above all on diamond, SiC and nitrides.", "warnings": ["Under this face, AlInAs₂'s ordered cell has planes with unlike shares of In and Al, where a random alloy's are alike. So its bare levels and the values belong to this ordering and ending, and needn't be the alloy's.", "AlInAs₂ is a small ordered cell, which stands for a crystal whose mixed atoms are usually disordered. Its gap and band edges may differ from a random one's by a few tenths of an eV.", "Nothing tests how far the two crystals would react in time, or whether this interface could be grown. Other faces, endings or oxygen contents can give very different values."], "caution": "Some of these results are doubtful; see the notes after them.", "substrate": {"formula": "AlInAs2", "space_group": "P-4m2", "lattice_lengths_A": [4.14, 4.14, 5.898], "face": "(100)", "cells_in_the_ending": 1, "outer_planes_before_relaxing": "AlAs, InAs at 2.1 Å", "on_the_relaxed_bare_face": "each element's outermost atom lies at a depth of 0.0 Å for As, 0.8 Å for Al and 2.2 Å for In", "hse06_gap_eV": 1.4, "r2scan_rvv10_gap_without_spin_orbit_coupling_eV": 1.22, "spin_orbit_coupling_included": true, "bare_ionisation_energy_eV": 5.44, "bare_electron_affinity_eV": 4.04}, "film": {"formula": "Mo2C", "space_group": "Pbcn", "lattice_lengths_A": [4.721, 6.046, 5.207], "face": "(010)", "cells_in_the_ending": 1, "outer_planes_before_relaxing": "Mo₂C, Mo₂C at 1.5 Å", "on_the_relaxed_bare_face": "each element's outermost atom lies at a depth of 0.0 Å for C and 0.3 Å for Mo", "note": "The lattice lengths are the unstrained crystal's, and the bare levels the strained film's.", "bare_work_function_eV": 4.31}, "fit": "4 cells of Mo₂C(010) on 4 of AlInAs₂(100), with [10-1] along [011], in 97.7 Å² and 192 atoms; the film is strained by +4.0% and −4.5% in the plane and +0.7% along its normal", "values": {"electron_barrier_eV": 0.43, "hole_barrier_eV": 0.97, "work_of_separation_J_per_m2": 2.37, "shortest_distance_across_A": 1.97, "interface_dipole_eV": -0.17}, "standard_errors": {}, "definitions": {"electron_barrier_eV": "The substrate's conduction edge less the Fermi level.", "hole_barrier_eV": "The Fermi level less the substrate's valence edge.", "work_of_separation_J_per_m2": "The energy to part the interface into two relaxed slabs, with the film still strained.", "shortest_distance_across_A": "The shortest distance between an atom of the substrate and one of the film.", "interface_dipole_eV": "How far joining raises the film's levels against the substrate's, from where a common vacuum level puts them."}, "search": ["the learned potential PET-MAD, with D3's dispersion, relaxed 32 placings of 4 pairs of endings, and has a work of separation of 2.33 J/m² for this one", "AlInAs₂ ends, before relaxing and in one cell of its face, in AlAs, InAs at 2.1 Å", "Mo₂C ends, before relaxing and in one cell of its face, in Mo₂C, Mo₂C at 1.5 Å", "AlInAs₂'s indices are on its ordered cell's axes, and its (100) is the (110) face of its parent zincblende"], "other_endings": ["in the same DFT with Mo₂C ending in another arrangement of the same planes, which ranks 0.15 J/m² behind: electron barrier 0.67 eV, hole barrier 0.73 eV, dipole −0.21 eV and work of separation 2.48 J/m², with a bare work function of 4.50 eV for Mo₂C and C–Al nearest across (its joined cell's furthest atom, of Al, moved 1.64 Å; less sure, for a rearranged joined cell and the start of a reaction or of mixing)", "in the same DFT with AlInAs₂ ending in InAs, AlAs at 2.1 Å and Mo₂C ending in another arrangement of the same planes, which ranks 0.35 J/m² behind: electron barrier 0.71 eV, hole barrier 0.69 eV, dipole −0.14 eV and work of separation 2.28 J/m², with a bare ionisation energy of 5.33 eV for AlInAs₂, a bare work function of 4.50 eV for Mo₂C and C–In nearest across (its joined cell's furthest atom, of In, moved 0.97 Å; less sure, for the start of a reaction or of mixing)"], "bonding": "shortest distance across 1.97 Å (C–Al, the film's atom first); contacts within 1.17 times their covalent radii and 0.7 Å of both atoms' shortest: C–Al 3.1 per nm² at 1.97–2.05 Å, C–As 1.0 per nm² at 1.99 Å, Mo–As 10.2 per nm² at 2.50–3.04 Å, Mo–Al 3.1 per nm² at 2.63–2.74 Å", "structure": {"cell_A": [[4.14, 5.898, 0.0], [-12.419, 5.898, 0.0], [0.0, 0.0, 50.4]], "symbols": "In As Al As In As Al As In As Al As In As Al As In As Al As In As Al As In As Al As In As Al As In As Al As In As Al As In As Al As In As Al As In As Al As In As Al As In As Al As In As Al As In As Al As In As Al As In As Al As In As Al As In As Al As In As Al As In As Al As In As Al As C Mo Mo Mo Mo C C Mo Mo Mo Mo C C Mo Mo Mo Mo C C Mo Mo Mo Mo C C Mo Mo Mo Mo C C Mo Mo Mo Mo C C Mo Mo Mo Mo C C Mo Mo Mo Mo C C Mo Mo Mo Mo C C Mo Mo Mo Mo C C Mo Mo Mo Mo C C Mo Mo Mo Mo C C Mo Mo Mo Mo C C Mo Mo Mo Mo C C Mo Mo Mo Mo C C Mo Mo Mo Mo C", "substrate_atoms": 96, "positions_from_the_learned_potential_A": [[-8.28, 5.46, 8.14], [-6.21, 9.97, 7.49], [-6.21, 8.85, 9.67], [-8.28, 7.5, 9.74], [-8.28, 5.88, 11.83], [-6.21, 10.16, 11.79], [-6.21, 8.85, 13.88], [-8.28, 7.5, 13.88], [-8.28, 5.9, 15.95], [-6.21, 10.2, 15.95], [-6.21, 8.85, 18.02], [-8.28, 7.5, 18.02], [-8.28, 5.9, 20.09], [-6.21, 10.2, 20.09], [-6.21, 8.85, 22.16], [-8.28, 7.5, 22.16], [-8.28, 5.9, 24.23], [-6.21, 10.2, 24.23], [-6.16, 8.86, 26.31], [-8.26, 7.55, 26.33], [-8.29, 5.96, 28.39], [-6.17, 10.22, 28.4], [-6.15, 9.95, 30.85], [-7.98, 7.42, 30.72], [-4.14, 5.46, 8.14], [-6.21, 4.08, 7.49], [-2.07, 8.85, 9.67], [-4.14, 7.5, 9.74], [-4.14, 5.88, 11.83], [-6.21, 4.27, 11.79], [-6.21, 2.95, 13.88], [-4.14, 7.5, 13.88], [-4.14, 5.9, 15.95], [-6.21, 4.3, 15.95], [-6.21, 2.95, 18.02], [-4.14, 7.5, 18.02], [-4.14, 5.9, 20.09], [-6.21, 4.3, 20.09], [-6.21, 2.95, 22.16], [-4.14, 7.5, 22.16], [-4.14, 5.9, 24.23], [-6.21, 4.3, 24.23], [-2.11, 8.8, 26.21], [-4.15, 7.45, 26.34], [-4.17, 5.76, 28.35], [-6.28, 4.27, 28.23], [-6.46, 3.08, 30.32], [-4.31, 7.53, 30.31], [-8.28, 11.36, 8.14], [2.07, 4.08, 7.49], [-10.35, 8.85, 9.67], [0.0, 1.6, 9.74], [-8.28, 11.78, 11.83], [2.07, 4.27, 11.79], [2.07, 2.95, 13.88], [0.0, 1.6, 13.88], [0.0, 0.0, 15.95], [2.07, 4.3, 15.95], [2.07, 2.95, 18.02], [0.0, 1.6, 18.02], [0.0, 0.0, 20.09], [2.07, 4.3, 20.09], [2.07, 2.95, 22.16], [0.0, 1.6, 22.16], [0.0, 0.0, 24.23], [2.07, 4.3, 24.23], [2.08, 2.96, 26.26], [0.01, 1.64, 26.26], [-12.38, 5.91, 28.26], [2.1, 4.36, 28.28], [2.12, 3.11, 30.37], [0.33, 1.48, 30.38], [-0.0, 5.46, 8.14], [-2.07, 4.08, 7.49], [-2.07, 2.95, 9.67], [0.0, 7.5, 9.74], [0.0, 5.88, 11.83], [-2.07, 4.27, 11.79], [-2.07, 2.95, 13.88], [-0.0, 7.5, 13.88], [0.0, 5.9, 15.95], [-2.07, 4.3, 15.95], [-2.07, 2.95, 18.02], [-0.0, 7.5, 18.02], [0.0, 5.9, 20.09], [-2.07, 4.3, 20.09], [-2.07, 2.95, 22.16], [-0.0, 7.5, 22.16], [0.0, 5.9, 24.23], [-2.07, 4.3, 24.23], [-2.09, 2.91, 26.29], [-0.03, 7.5, 26.31], [-0.08, 5.81, 28.29], [-2.12, 4.17, 28.43], [-1.96, 3.89, 30.88], [-0.34, 6.89, 30.71], [-7.16, 8.46, 42.91], [1.32, 2.66, 42.58], [-8.39, 6.89, 42.58], [-5.98, 7.53, 41.32], [-8.33, 9.39, 41.32], [-9.74, 7.72, 41.36], [-6.64, 6.24, 39.75], [-8.66, 6.88, 39.73], [1.58, 2.67, 39.73], [-8.28, 9.3, 38.28], [-6.04, 7.62, 38.28], [-9.23, 5.51, 38.24], [-7.17, 8.44, 36.72], [1.52, 2.71, 36.69], [-8.58, 6.84, 36.7], [-6.01, 7.55, 35.24], [-8.33, 9.33, 35.25], [-9.71, 7.7, 35.19], [-6.7, 6.22, 33.66], [-8.68, 6.9, 33.51], [1.57, 2.69, 33.69], [-8.38, 9.31, 32.34], [-6.02, 7.65, 32.29], [-9.27, 5.38, 32.04], [-0.95, 5.51, 42.91], [-4.89, 5.61, 42.58], [-2.18, 3.94, 42.58], [0.23, 4.58, 41.32], [-2.12, 6.44, 41.32], [-3.53, 4.77, 41.36], [-0.43, 3.29, 39.75], [-2.45, 3.93, 39.73], [-4.63, 5.62, 39.73], [-2.07, 6.35, 38.28], [0.17, 4.67, 38.28], [-3.02, 2.56, 38.24], [-0.94, 5.52, 36.73], [-4.73, 5.65, 36.7], [-2.36, 3.9, 36.71], [0.23, 4.65, 35.25], [-2.1, 6.39, 35.25], [-3.55, 4.78, 35.25], [-0.41, 3.32, 33.72], [-2.39, 4.03, 33.69], [-4.72, 5.57, 33.68], [-2.21, 6.33, 32.3], [0.25, 4.8, 32.36], [-2.94, 2.6, 32.13], [0.09, 1.09, 42.91], [0.29, 7.09, 42.58], [3.0, 5.41, 42.58], [-11.16, 6.05, 41.32], [-1.09, 2.02, 41.32], [1.64, 6.25, 41.36], [-7.68, 10.67, 39.75], [2.73, 5.4, 39.73], [0.55, 7.09, 39.73], [-1.04, 1.93, 38.28], [-11.21, 6.15, 38.28], [2.15, 4.03, 38.24], [0.1, 1.09, 36.73], [0.46, 7.14, 36.7], [2.82, 5.37, 36.71], [-11.14, 6.11, 35.26], [-1.07, 1.99, 35.29], [1.65, 6.27, 35.25], [-7.68, 10.7, 33.75], [2.76, 5.44, 33.67], [0.56, 7.07, 33.65], [-1.07, 1.9, 32.42], [-11.14, 6.16, 32.37], [2.14, 4.13, 32.07], [-6.12, 4.04, 42.91], [-5.92, 10.04, 42.58], [-3.21, 8.36, 42.58], [-4.95, 3.1, 41.32], [-7.3, 4.97, 41.32], [-4.57, 9.2, 41.36], [-1.47, 7.72, 39.75], [-3.48, 8.35, 39.73], [-5.66, 10.04, 39.73], [-7.25, 4.88, 38.28], [-5.0, 3.2, 38.28], [-4.06, 6.98, 38.24], [-6.13, 4.04, 36.72], [-5.76, 10.06, 36.72], [-3.39, 8.32, 36.71], [-4.98, 3.16, 35.24], [-7.31, 4.91, 35.24], [-4.6, 9.18, 35.27], [-1.46, 7.7, 33.69], [-3.46, 8.37, 33.71], [-5.74, 9.94, 33.68], [-7.37, 4.7, 32.42], [-4.87, 3.18, 32.35], [-4.11, 6.94, 32.19]], "relaxed_positions_A": [[-8.28, 5.46, 8.14], [-6.21, 9.97, 7.49], [-6.21, 8.85, 9.67], [-8.28, 7.5, 9.74], [-8.28, 5.88, 11.83], [-6.21, 10.16, 11.79], [-6.21, 8.85, 13.88], [-8.28, 7.5, 13.88], [-8.28, 5.9, 15.95], [-6.21, 10.2, 15.95], [-6.21, 8.85, 18.02], [-8.28, 7.5, 18.02], [-8.28, 5.9, 20.09], [-6.21, 10.2, 20.09], [-6.21, 8.85, 22.16], [-8.28, 7.5, 22.16], [-8.28, 5.9, 24.23], [-6.21, 10.2, 24.23], [-6.15, 8.88, 26.34], [-8.24, 7.57, 26.29], [-8.26, 6.02, 28.38], [-6.13, 10.24, 28.43], [-6.13, 9.99, 30.92], [-7.95, 7.27, 30.8], [-4.14, 5.46, 8.14], [-6.21, 4.08, 7.49], [-2.07, 8.85, 9.67], [-4.14, 7.5, 9.74], [-4.14, 5.88, 11.83], [-6.21, 4.27, 11.79], [-6.21, 2.95, 13.88], [-4.14, 7.5, 13.88], [-4.14, 5.9, 15.95], [-6.21, 4.3, 15.95], [-6.21, 2.95, 18.02], [-4.14, 7.5, 18.02], [-4.14, 5.9, 20.09], [-6.21, 4.3, 20.09], [-6.21, 2.95, 22.16], [-4.14, 7.5, 22.16], [-4.14, 5.9, 24.23], [-6.21, 4.3, 24.23], [-2.11, 8.78, 26.22], [-4.15, 7.43, 26.34], [-4.15, 5.71, 28.34], [-6.29, 4.28, 28.19], [-6.59, 3.28, 30.37], [-4.14, 7.38, 30.37], [-8.28, 11.36, 8.14], [2.07, 4.08, 7.49], [-10.35, 8.85, 9.67], [0.0, 1.6, 9.74], [-8.28, 11.78, 11.83], [2.07, 4.27, 11.79], [2.07, 2.95, 13.88], [0.0, 1.6, 13.88], [0.0, 0.0, 15.95], [2.07, 4.3, 15.95], [2.07, 2.95, 18.02], [0.0, 1.6, 18.02], [0.0, 0.0, 20.09], [2.07, 4.3, 20.09], [2.07, 2.95, 22.16], [0.0, 1.6, 22.16], [0.0, 0.0, 24.23], [2.07, 4.3, 24.23], [2.09, 2.98, 26.28], [0.03, 1.62, 26.26], [-12.36, 5.91, 28.29], [2.11, 4.36, 28.3], [2.08, 3.16, 30.43], [0.34, 1.48, 30.4], [-0.0, 5.46, 8.14], [-2.07, 4.08, 7.49], [-2.07, 2.95, 9.67], [0.0, 7.5, 9.74], [0.0, 5.88, 11.83], [-2.07, 4.27, 11.79], [-2.07, 2.95, 13.88], [0.0, 7.5, 13.88], [0.0, 5.9, 15.95], [-2.07, 4.3, 15.95], [-2.07, 2.95, 18.02], [0.0, 7.5, 18.02], [0.0, 5.9, 20.09], [-2.07, 4.3, 20.09], [-2.07, 2.95, 22.16], [0.0, 7.5, 22.16], [0.0, 5.9, 24.23], [-2.07, 4.3, 24.23], [-2.06, 2.91, 26.29], [-0.01, 7.5, 26.31], [-0.06, 5.85, 28.33], [-2.07, 4.15, 28.43], [-2.11, 3.95, 30.92], [-0.29, 6.79, 30.82], [-7.19, 8.45, 42.99], [1.28, 2.65, 42.66], [-8.42, 6.87, 42.67], [-6.02, 7.52, 41.4], [-8.37, 9.38, 41.4], [-9.78, 7.71, 41.44], [-6.68, 6.23, 39.83], [-8.69, 6.86, 39.82], [1.55, 2.66, 39.81], [-8.32, 9.29, 38.36], [-6.07, 7.61, 38.37], [-9.27, 5.5, 38.32], [-7.2, 8.45, 36.77], [1.49, 2.67, 36.81], [-8.62, 6.84, 36.81], [-6.06, 7.55, 35.3], [-8.37, 9.33, 35.31], [-9.77, 7.71, 35.29], [-6.72, 6.22, 33.72], [-8.7, 6.89, 33.67], [1.53, 2.67, 33.76], [-8.41, 9.25, 32.41], [-6.0, 7.65, 32.35], [-9.31, 5.44, 32.13], [-0.98, 5.5, 42.99], [-4.93, 5.6, 42.66], [-2.21, 3.93, 42.67], [0.19, 4.57, 41.4], [-2.16, 6.43, 41.4], [-3.57, 4.76, 41.44], [-0.47, 3.28, 39.83], [-2.48, 3.92, 39.82], [-4.66, 5.61, 39.81], [-2.11, 6.34, 38.36], [0.14, 4.66, 38.37], [-3.06, 2.55, 38.32], [-0.98, 5.5, 36.78], [-4.75, 5.63, 36.81], [-2.41, 3.91, 36.81], [0.18, 4.62, 35.32], [-2.13, 6.39, 35.3], [-3.58, 4.79, 35.33], [-0.47, 3.28, 33.77], [-2.46, 3.98, 33.78], [-4.75, 5.55, 33.77], [-2.22, 6.31, 32.34], [0.2, 4.75, 32.45], [-2.99, 2.58, 32.14], [0.05, 1.08, 42.99], [0.25, 7.08, 42.66], [2.96, 5.4, 42.67], [-11.19, 6.04, 41.4], [-1.12, 2.01, 41.4], [1.6, 6.24, 41.44], [-7.71, 10.66, 39.83], [2.69, 5.39, 39.82], [0.51, 7.08, 39.81], [-1.07, 1.92, 38.36], [-11.25, 6.13, 38.37], [2.12, 4.02, 38.32], [0.05, 1.07, 36.78], [0.44, 7.11, 36.8], [2.75, 5.38, 36.82], [-11.18, 6.09, 35.34], [-1.11, 1.97, 35.33], [1.6, 6.24, 35.29], [-7.71, 10.67, 33.78], [2.74, 5.44, 33.71], [0.51, 7.06, 33.7], [-1.12, 1.89, 32.46], [-11.18, 6.18, 32.47], [2.1, 4.11, 32.15], [-6.16, 4.02, 42.99], [-5.96, 10.02, 42.66], [-3.25, 8.35, 42.67], [-4.98, 3.09, 41.4], [-7.33, 4.96, 41.4], [-4.6, 9.19, 41.44], [-1.5, 7.71, 39.83], [-3.52, 8.34, 39.82], [-5.7, 10.03, 39.81], [-7.28, 4.87, 38.36], [-5.04, 3.19, 38.37], [-4.09, 6.97, 38.32], [-6.16, 4.02, 36.77], [-5.77, 10.03, 36.82], [-3.44, 8.32, 36.81], [-4.99, 3.14, 35.31], [-7.35, 4.91, 35.32], [-4.62, 9.15, 35.33], [-1.48, 7.73, 33.71], [-3.46, 8.36, 33.78], [-5.75, 9.95, 33.77], [-7.41, 4.78, 32.44], [-4.91, 3.22, 32.4], [-4.12, 6.92, 32.31]], "largest_force_eV_per_A": 0.049}, "notes_on_the_results": {"warnings": ["The joined cell has rearranged, moving an atom of Al in AlInAs₂ by 1.2 Å, and another search could end elsewhere.", "The crystals have begun to react or mix, and the values include that. These atoms have lost at least half of their shortest bonds to their own crystal, and are bonded to the other: 2 Al of AlInAs₂ (from As to C) and 1 As of AlInAs₂ (from Al to Mo).", "The pairs of endings don't all have the same shares of the elements at their interfaces. Between those that differ, the true order depends on the elements' chemical potentials, which the ranking leaves out.", "The comparison with measurements ranked the pairs of endings by their works of separation less the learned potential's costs of cutting their faces, and wasn't repeated with this ranking."]}, "run_times": ["structure search with the learned potential PET-MAD and D3 (192 atoms): 435 s on 16 vCPUs (AMD EPYC).", "r²SCAN+rVV10 potentials and edges of a bulk crystal in our DFT code (4 atoms): 4 s on 16 vCPUs (AMD EPYC).", "HSE06 band edges of a bulk crystal in our DFT code (4 atoms): 7 s on 16 vCPUs (AMD EPYC).", "r²SCAN+rVV10 relaxation of a slab in our DFT code, 7 runs (96 to 192 atoms): 72 to 1,870 s each on 16 vCPUs (AMD EPYC, Intel Xeon).", "r²SCAN+rVV10 single point of a slab in our DFT code, 3 runs (192 atoms): 530 to 765 s each on 60 vCPUs (Intel Xeon).", "r²SCAN+rVV10 single point of a slab in our DFT code, 4 runs (96 atoms): 124 to 640 s each on 16 vCPUs (Intel Xeon).", "r²SCAN+rVV10 single points of two or three slabs that differ in their far faces, for the ranking, in our DFT code (24 to 36 atoms): 98 s on 16 vCPUs (Intel Xeon).", "HSE06 band edges of AlInAs₂, at listed points and over the zone, in our DFT code (4 atoms): 10 s on 16 vCPUs (AMD EPYC)."]}